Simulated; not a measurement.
{"material": "perovskite SrTiO₃ with 2 Pb for Sr in 8 formula units, with its cations in a quasi-random order, stress-free", "wanted": "its energy against competing phases", "series": ["perovskite SrTiO₃ with 2 M for Sr in 8 formula units, with its cations in a quasi-random order, stress-free: M changes", "perovskite SrTiO₃ with n times 1 Pb for Sr, with its cations in a quasi-random order, stress-free: the share changes", "perovskite ATiO₃ with 2 Pb for A in 8 formula units, with its cations in a quasi-random order, stress-free: A changes"], "method": "Plane-wave PAW DFT in VASP 6.6.1 (a patched build, r10), at 0 K and without spin, in a neutral periodic cell, Sr₆Pb₂Ti₈O₂₄. It has a cutoff of 600 eV, mostly the GW potentials, a correction for Pulay stress, and 8 k-points, moved a quarter of a step off Γ. Its cations' order is the one in that cell whose pair correlations are nearest to a random alloy's. The learned potential PET-MAD searched for distortions from 34 shaken starts, and PBEsol relaxed its lowest minimum. As the cell repeats, its added Pb atoms form endless rows of sites under 4 Å apart. Each functional relaxed the atoms and the lattice itself, and went on downhill wherever a vibration at Γ was unstable, alone or with a strain, whose stiffness was taken from the learned potential. So only distortions with this cell's period were tried. Each other phase has its own search and relaxations, in a cell and on a k-mesh of its own. HSE06's energies are for the r²SCAN+rVV10 structures, as PBEsol's on a fine k-mesh plus the hybrid's change from it on a coarse one.", "definitions": "A formula unit is that of the undoped host, SrTiO₃, with its share of any added or missing atoms. Energies have no zero-point or thermal part, and no surfaces. A cell's framework is the bonds of the cations on Ti's sites, up to 1.3 times each one's mean length. The cell counts as its phase while it keeps most of the ideal framework's bonds, gains few others, and keeps roughly its shape, so it may be tilted, distorted, or rebuilt around a dopant. Coordinations are Hoppe's effective ones. Other compounds of these elements, which weren't tried, may lie lower.", "known_errors": ["These energies have no check against measurements for such oxides.", "In four cases, finer k-meshes moved these energies by up to 1.5 meV per formula unit (6% of that difference), and HSE06's by up to 4 meV (1% of that one).", "A doped cell is one arrangement, and not an average over them. So the arrangement, and the cell's shape, can decide the sign of a change, and of a trend with the share.", "The learned potential slightly favours polar forms. Of the first 135 cells that were searched again from another seed, two ended lower, by 1 and 4 meV per formula unit. "], "a_formula_unit_could_split_into": {"perovskite SrTiO₃": 0.75, "perovskite PbTiO₃": 0.25}, "its energy over the compounds into which it could split, in meV per formula unit": {"r²SCAN+rVV10": 17.5, "PBEsol": 14.0, "LDA": 12.0, "HSE06": 31.5, "methods_agree_on_the_sign": "yes"}, "each_phase_in_r²SCAN+rVV10": {"perovskite": {"space_group": "Pm", "a_b_c_A": [3.894, 3.91, 3.929], "volume_per_formula_unit_A3": 59.82, "mean_bond_A_and_coordination": {"Pb": [2.746, 10.8], "Sr": [2.743, 11.6], "Ti": [1.945, 5.8]}, "framework's_bonds": {"ideal": 48, "lost": 0, "new": 0}, "largest_shift_from_an_ideal_site_A": 0.23, "HSE06_gap_eV": 3.56}, "perovskite SrTiO₃": {"space_group": "Cc", "a_b_c_A": [3.899, 3.899, 3.894], "volume_per_formula_unit_A3": 59.2, "mean_bond_A_and_coordination": {"Sr": [2.743, 11.7], "Ti": [1.949, 5.9]}, "framework's_bonds": {"ideal": 24, "lost": 0, "new": 0}, "largest_shift_from_an_ideal_site_A": 0.13, "HSE06_gap_eV": 3.49}, "perovskite PbTiO₃": {"space_group": "P4mm", "a_b_c_A": [3.875, 3.875, 4.217], "volume_per_formula_unit_A3": 63.33, "mean_bond_A_and_coordination": {"Pb": [2.623, 7.9], "Ti": [1.91, 4.7]}, "framework's_bonds": {"ideal": 24, "lost": 0, "new": 0}, "largest_shift_from_an_ideal_site_A": 0.51, "HSE06_gap_eV": 2.97}}, "run_times": ["a search with the learned potential PET-MAD, 3 runs (20 to 40 atoms): 76 to 385 s each on 16 vCPUs (AMD EPYC).", "PBEsol relaxation in VASP, 5 runs (40 atoms): 265 to 1,290 s each on 32 vCPUs (AMD EPYC, Intel Xeon).", "PBEsol forces on displaced atoms in VASP, 11 runs (40 atoms): 1,292 to 2,410 s each on 32 vCPUs (AMD EPYC, Intel Xeon).", "r²SCAN+rVV10 relaxation in VASP, 2 runs (40 atoms): 808 to 1,316 s each on 32 vCPUs (AMD EPYC).", "PBEsol permittivity and Born charges by perturbation theory in VASP, 2 runs (40 atoms): 2,150 to 6,025 s each on 32 vCPUs (AMD EPYC, Intel Xeon).", "r²SCAN+rVV10 forces on displaced atoms in VASP, 6 runs (40 atoms): 939 to 1,476 s each on 32 vCPUs (AMD EPYC, Intel Xeon).", "r²SCAN+rVV10 relaxation under constant forces in VASP, 3 runs (40 atoms): 1,407 to 1,803 s each on 32 vCPUs (AMD EPYC).", "r²SCAN+rVV10 levels on a fine mesh in VASP (40 atoms): 733 s on 32 vCPUs (AMD EPYC).", "PBEsol relaxation under constant forces in VASP (40 atoms): 920 s on 32 vCPUs (AMD EPYC).", "PBEsol levels on a fine mesh in VASP, 2 runs (40 atoms): 512 to 647 s each on 32 vCPUs (AMD EPYC).", "LDA relaxation in VASP (40 atoms): 691 s on 32 vCPUs (Intel Xeon).", "LDA forces on displaced atoms in VASP, 3 runs (40 atoms): 360 to 1,420 s each on 32 vCPUs (AMD EPYC, Intel Xeon).", "LDA permittivity and Born charges by perturbation theory in VASP (40 atoms): 2,652 s on 32 vCPUs (Intel Xeon).", "LDA relaxation under constant forces in VASP (40 atoms): 767 s on 32 vCPUs (Intel Xeon).", "LDA levels on a fine mesh in VASP (40 atoms): 767 s on 32 vCPUs (AMD EPYC).", "HSE06 single point in VASP, 3 runs (20 to 40 atoms): 371 to 917 s each on 32 vCPUs (AMD EPYC, Intel Xeon).", "dielectric-dependent hybrid single point in VASP (40 atoms): 885 s on 32 vCPUs (AMD EPYC).", "PBEsol relaxation in VASP, 4 runs (20 atoms): 95 to 377 s each on 16 vCPUs (AMD EPYC).", "PBEsol forces on displaced atoms in VASP, 3 runs (20 atoms): 895 to 1,289 s each on 16 vCPUs (AMD EPYC).", "r²SCAN+rVV10 relaxation in VASP, 3 runs (20 atoms): 293 to 1,237 s each on 16 vCPUs (AMD EPYC).", "PBEsol permittivity and Born charges by perturbation theory in VASP, 2 runs (20 atoms): 1,308 to 1,710 s each on 16 vCPUs (AMD EPYC).", "r²SCAN+rVV10 forces on displaced atoms in VASP, 5 runs (20 atoms): 593 to 840 s each on 16 vCPUs (AMD EPYC, Intel Xeon).", "LDA relaxation in VASP, 2 runs (20 atoms): 854 to 856 s each on 16 vCPUs (AMD EPYC).", "LDA forces on displaced atoms in VASP, 3 runs (20 atoms): 135 to 1,448 s each on 16 vCPUs (AMD EPYC).", "PBEsol levels on a fine mesh in VASP, 2 runs (20 atoms): 129 to 176 s each on 16 vCPUs (AMD EPYC, Intel Xeon)."]}